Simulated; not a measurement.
{"property": "how strain changes a point defect's energies", "host": "zircon-type HfSiO4", "formula": "HfSiO4", "defect": "F on a site of O paired with P on a site of Si", "symbol": "F_O–P_Si", "method": "Plane-wave PAW DFT, in a supercell of 180 sites with one k-point away from Γ, Gaussian smearing of 0.01 eV and no symmetry, at 0 K and without vibrations, dispersion or spin–orbit coupling. Each charge starts from its own lowest site, structure and spin, which a search of many sites, rebonded shapes and random moves had found in r²SCAN and HSE06, without strain and with an older build. HSE06 relaxed the atoms to 0.005 eV/Å without strain, and to 0.01 at each strain of the series. DD-r²SCAN and r²SCAN each moved the atoms again, without strain. Each method has its own lattice and elastic constants, and its cutoff's middle is 510 eV in HSE06, 570 eV in DD-r²SCAN and 570 eV in r²SCAN. DD-r²SCAN is a dielectric-dependent global hybrid on r²SCAN, whose 26.9% of exact exchange is the inverse of r²SCAN's optical permittivity. Each relaxed cell was searched for lower electronic states. A strained one starts from the unstrained structure and magnetic order, so another form may come lower under strain. Dipoles come from the stress less the perfect supercell's, averaged over the defect's own symmetry. Charged formation energies have Kumagai and Oba's correction, with r²SCAN's static permittivity and its slope in the strain. Their dipoles take the band edge's own slope, in place of the program's estimated offset.", "known_error": "Against measurements, and as a share of their mean size, HSE06 missed the volumes of 12 dopants in Si, Ge, GaAs and diamond by 20% on average, the pressure shifts of 16 levels in Si, Ge, GaAs and InP by 19%, and the traceless dipoles of 6 defects in Si and diamond by 26%, with every clear sign right. Most of those levels' shifts are largely the band's own. No other host was checked, and so no oxide or nitride.", "definitions": "Strain and stress are positive in tension. The conventional cell's a lies along x and its b in the plane of x and y, and tensors are listed as xx, yy, zz, yz, xz and xy. The elastic dipole is minus the formation energy's slope in the strain, with the atoms' chemical potentials fixed. The relaxation volume is that energy's slope in the pressure, where 1 Å³ is 6.24 meV/GPa. It's the crystal's change of volume at a fixed number of sites. An atom's listed neighbours are only its nearest, and may leave out bonds that are over about a tenth longer. A charged defect's values depend on where its electrons go, and have the Fermi level tied to the valence band's top unless they name the conduction band. Where a strain splits either edge, dipoles and slopes take its mean, while the series takes the highest valence state and the lowest conduction one. Under biaxial strain the crystal is a film on the named plane with a free face, and under uniaxial stress a bar along the named direction with free sides, both by linear elasticity. Slopes are for the printed orientation under each equivalent plane or direction. The series takes at each sign the one that lowers the energy most, as if the defect could turn. Each charge is oriented and turned by itself, so the difference of two charges' printed slopes needn't be a level's. The values hold only for the printed form and its copies under the host's symmetry. Any form on an unlike site or along an unlike bond wasn't strained, though it can lie close in energy and have slopes of the other sign.", "notes": ["At the charge +2: In the search this pair lay above its separated parts at every Fermi level, so it isn't bound, and would last only while they can't move.", "By the search it can also take the charge -6, at which it wasn't strained."], "host_crystal": {"space_group": "I4_1/amd", "a_b_c_Å": {"HSE06": [6.591, 6.591, 5.958], "DD-r²SCAN": [6.552, 6.552, 5.937], "r²SCAN": [6.581, 6.581, 5.971]}, "volume_per_atom_Å3": {"HSE06": 10.78, "DD-r²SCAN": 10.62, "r²SCAN": 10.78}, "bulk_modulus_GPa": {"HSE06": 231, "DD-r²SCAN": 248, "r²SCAN": 235}, "elastic_constants_in_HSE06_GPa": {"C11": 438, "C12": 66, "C13": 155, "C33": 507, "C44": 116, "C66": 53}, "band_gap_eV": {"HSE06": 7.24, "DD-r²SCAN": 8.67, "r²SCAN": 5.99}, "gap_under_pressure_meV_per_GPa": {"HSE06": 24.6, "DD-r²SCAN": 24.3, "r²SCAN": 24.8}, "dipole_to_add_per_unit_charge_for_the_conduction_band_in_HSE06_eV": [5.8, 5.8, 5.3, 0.0, 0.0, 0.0]}, "states": [{"charge": 2, "net_spin_μB": 0, "structure_in_HSE06": {"point_group_within_0.1_Å": "m", "in_words": "One P has 3 O at 1.50 Å and 1 F at 1.60 Å, and lies 0.18 Å from a site of Si, which in the perfect crystal has 4 neighbours at a mean 1.62 Å. One F has 1 P at 1.60 Å, and lies 0.27 Å from a site of O, which in the perfect crystal has 3 neighbours at a mean 2.00 Å.", "nearest_atoms_Å": ["F -0.66 0.00 -0.45", "P 0.66 0.00 0.46", "O 0.56 -1.19 1.36", "O 0.56 1.19 1.36", "O 1.65 0.00 -0.66"]}, "Bader_charges_and_volumes_in_HSE06": "P +3.91 e and 2.7 Å³; F -0.86 e and 11.3 Å³; the perfect host's Hf +2.85 e and 9.4 Å³; the perfect host's O -1.54 e and 13.1 Å³; the perfect host's Si +3.30 e and 2.8 Å³", "elastic_dipole_eV": {"HSE06": [5.3, -0.4, 1.2, 0.0, -0.6, 0.0], "DD-r²SCAN": [4.8, -0.7, 0.5, 0.0, -0.7, 0.0], "r²SCAN": [4.6, -0.5, 0.5, 0.0, -0.6, 0.0]}, "relaxation_volume_Å3": {"HSE06": 1.5, "DD-r²SCAN": 1.1, "r²SCAN": 1.2}, "relaxation_volume_with_the_Fermi_level_at_the_conduction_band_Å3": {"HSE06": 9.4, "DD-r²SCAN": 8.9, "r²SCAN": 9.1}, "slopes_of_the_formation_energy": {"meV_per_%_of_biaxial_strain": {"(0 0 1)": {"HSE06": -43, "DD-r²SCAN": -38, "r²SCAN": -39}}, "meV_per_%_of_strain_under_uniaxial_stress": {"[1 0 0]": {"HSE06": -50, "DD-r²SCAN": -47, "r²SCAN": -45}, "[0 1 0]": {"HSE06": 10, "DD-r²SCAN": 11, "r²SCAN": 8}}}}, {"charge": 0, "net_spin_μB": 0, "structure_in_HSE06": {"point_group_within_0.1_Å": "m", "in_words": "One P lies between the sites, with 3 O at 1.56 to 1.58 Å and 1 Si at 2.33 Å. One F has 2 Hf at 2.06 to 2.20 Å and 1 O at 2.38 Å, and lies on a site of O, which in the perfect crystal has 3 neighbours at a mean 2.00 Å. A site of Si, which in the perfect crystal has 4 neighbours at a mean 1.62 Å, is empty, with 3 O at 1.59 to 1.60 Å and 1 F at 1.76 Å from its middle.", "nearest_atoms_Å": ["P 0.00 -1.10 -0.70", "F 0.00 1.20 0.95", "O 0.00 -1.27 0.85", "O -1.17 -0.22 -1.30", "O 1.17 -0.22 -1.30", "Hf 0.00 3.24 1.28", "Hf 0.00 -0.08 2.74", "Si 0.00 -3.21 -1.67", "O -0.01 1.99 3.19"]}, "Bader_charges_and_volumes_in_HSE06": "P +2.37 e and 7.1 Å³; F -0.78 e and 12.2 Å³", "elastic_dipole_eV": {"HSE06": [0.6, 3.4, 7.9, -1.7, 0.0, 0.0], "DD-r²SCAN": [0.4, 3.1, 7.8, -1.9, 0.0, 0.0], "r²SCAN": [0.5, 3.0, 7.6, -1.8, 0.0, 0.0]}, "relaxation_volume_Å3": {"HSE06": 2.3, "DD-r²SCAN": 2.0, "r²SCAN": 2.1}, "slopes_of_the_formation_energy": {"meV_per_%_of_biaxial_strain": {"(0 0 1)": {"HSE06": 9, "DD-r²SCAN": 12, "r²SCAN": 12}}, "meV_per_%_of_strain_under_uniaxial_stress": {"[1 0 0]": {"HSE06": 19, "DD-r²SCAN": 20, "r²SCAN": 19}, "[0 1 0]": {"HSE06": -11, "DD-r²SCAN": -8, "r²SCAN": -7}}}}, {"charge": -4, "net_spin_μB": 0, "structure_in_HSE06": {"point_group_within_0.1_Å": "1", "in_words": "One F has 2 Hf at 2.09 to 2.15 Å and 2 O at 2.34 to 2.41 Å, and lies 0.75 Å from a site of O, which in the perfect crystal has 3 neighbours at a mean 2.00 Å. One P lies between the sites, with 1 O at 1.65 Å and 1 Si at 2.12 Å. One O has 1 Si at 1.76 Å and 2 Hf at 2.14 to 2.23 Å, and lies 0.77 Å from a site of O, which in the perfect crystal has 3 neighbours at a mean 2.00 Å. A site of Si, which in the perfect crystal has 4 neighbours at a mean 1.62 Å, is empty, with 3 O at 1.76 to 1.77 Å and 1 F at 1.99 Å from its middle. The host's other largest moves are O by 0.36 Å, O by 0.33 Å, O by 0.30 Å and O by 0.30 Å.", "nearest_atoms_Å": ["F 1.10 -0.51 1.20", "O -0.69 2.27 -0.43", "P -0.81 0.02 -0.59", "O -0.96 -1.49 -1.25", "Si 0.34 1.48 -1.62", "O 1.67 -1.77 -1.42", "O 0.35 -3.01 1.08", "Hf 0.44 -1.84 2.67", "Hf 0.40 1.52 1.25", "Hf -2.77 1.50 -0.19", "O 0.30 0.30 3.24", "O 2.58 -1.93 2.47", "O -3.24 -0.61 0.23", "O 0.67 0.38 -2.90", "O -3.15 0.25 -2.19"]}, "Bader_charges_and_volumes_in_HSE06": "F -0.79 e and 10.9 Å³; P -0.25 e and 16.2 Å³; O -1.45 e and 10.8 Å³", "elastic_dipole_eV": {"HSE06": [25.8, 19.5, 36.8, 0.2, -1.0, 2.4], "DD-r²SCAN": [26.0, 18.8, 36.6, 0.3, -0.9, 2.6], "r²SCAN": [25.3, 18.6, 35.3, 0.5, -0.9, 2.5]}, "relaxation_volume_Å3": {"HSE06": 17.8, "DD-r²SCAN": 16.5, "r²SCAN": 17.1}, "relaxation_volume_with_the_Fermi_level_at_the_conduction_band_Å3": {"HSE06": 2.0, "DD-r²SCAN": 1.0, "r²SCAN": 1.2}, "slopes_of_the_formation_energy": {"meV_per_%_of_biaxial_strain": {"(0 0 1)": {"HSE06": -228, "DD-r²SCAN": -225, "r²SCAN": -220}}, "meV_per_%_of_strain_under_uniaxial_stress": {"[1 0 0]": {"HSE06": -141, "DD-r²SCAN": -144, "r²SCAN": -140}, "[0 1 0]": {"HSE06": -76, "DD-r²SCAN": -69, "r²SCAN": -69}}}}], "levels": [{"transition": "(+2/0)", "above_the_valence_band_eV": {"HSE06": 3.85, "DD-r²SCAN": 4.7, "r²SCAN": 2.99}, "growth_of_its_distance_from_the_valence_band_meV_per_GPa": {"HSE06": 2, "DD-r²SCAN": 3, "r²SCAN": 3}, "growth_of_its_distance_from_the_conduction_band_meV_per_GPa": {"HSE06": 22, "DD-r²SCAN": 21, "r²SCAN": 22}}, {"transition": "(0/-4)", "above_the_valence_band_eV": {"HSE06": 6.25, "DD-r²SCAN": 7.14, "r²SCAN": 5.35}, "growth_of_its_distance_from_the_valence_band_meV_per_GPa": {"HSE06": 24, "DD-r²SCAN": 23, "r²SCAN": 23}, "growth_of_its_distance_from_the_conduction_band_meV_per_GPa": {"HSE06": 0, "DD-r²SCAN": 2, "r²SCAN": 2}}], "agreement_of_the_methods": "Each of the defect's volumes and slopes has 3 methods. Of the 16 that aren't close to zero, they agree on every sign, and their range is a median 10% of the largest size. They agree on the order of the charges' volumes. With r²SCAN in a supercell of 360 sites with its own shape and k-point, the relaxation volume of the charge +2 is 1.2 Å³ against 1.2, which differs by 0% of the host's volume per atom. Its dipole's components change by up to 0.0 eV and its principal values by 0.0, of at most 4.7. With r²SCAN in a supercell of 360 sites with its own shape and k-point, the relaxation volume of the charge 0 is 2.1 Å³ against 2.1, which differs by 0% of the host's volume per atom. Its dipole's components change by up to 0.0 eV and its principal values by 0.0, of at most 8.2. With r²SCAN in a supercell of 360 sites with its own shape and k-point, the relaxation volume of the charge -4 is 16.8 Å³ against 17.1, which differs by 2% of the host's volume per atom. Its dipole's components change by up to 0.5 eV and its principal values by 0.5, of at most 35.4.", "series_in_HSE06": {"hydrostatic_pressure": {"volume_change_%": [-1.5, 0.0, 1.5], "pressure_GPa": [3.61, 0.0, -3.33], "band_gap_eV": [7.323, 7.238, 7.152], "charge_+2": {"change_in_formation_energy_meV": [34, 0, -36], "the_same_at_the_conduction_band_meV": [203, 0, -209], "mean_distance_from_P_to_its_3_nearest_O_Å": [1.494, 1.497, 1.5], "mean_distance_from_F_to_its_1_nearest_P_Å": [1.6, 1.602, 1.603]}, "charge_0": {"change_in_formation_energy_meV": [45, 0, -53], "mean_distance_from_P_to_its_3_nearest_O_Å": [1.573, 1.577, 1.581], "mean_distance_from_F_to_its_2_nearest_Hf_Å": [2.129, 2.133, 2.138]}, "charge_-4": {"change_in_formation_energy_meV": [355, 0, -397], "mean_distance_from_F_to_its_2_nearest_Hf_Å": [2.117, 2.12, 2.124], "mean_distance_from_P_to_its_1_nearest_O_Å": [1.65, 1.654, 1.658]}, "(+2/0)_above_the_valence_band_eV": [3.859, 3.853, 3.845], "(0/-4)_above_the_valence_band_eV": [6.325, 6.247, 6.161]}, "biaxial_strain_on_(0 0 1)": {"strain_%": [-2.0, -1.0, 0.0, 1.0, 2.0], "stress_GPa": [-9.11, -4.33, 0.0, 3.88, 7.31], "volume_change_per_unit_strain": 1.39, "band_gap_eV": [7.374, 7.32, 7.238, 7.15, 7.062], "rise_of_the_valence_top_beyond_its_mean_slope_meV": [-2, 1, 0, 5, 11], "charge_+2": {"change_in_formation_energy_meV": [66, 43, 0, -39, -84], "the_same_at_the_conduction_band_meV": [337, 206, 0, -216, -437], "mean_distance_from_P_to_its_3_nearest_O_Å": [1.492, 1.495, 1.497, 1.499, 1.5], "mean_distance_from_F_to_its_1_nearest_P_Å": [1.599, 1.601, 1.602, 1.602, 1.602]}, "charge_0": {"change_in_formation_energy_meV": [-31, -12, 0, 6, 6], "mean_distance_from_P_to_its_3_nearest_O_Å": [1.571, 1.574, 1.577, 1.58, 1.582], "mean_distance_from_F_to_its_2_nearest_Hf_Å": [2.121, 2.127, 2.133, 2.139, 2.146]}, "charge_-4": {"change_in_formation_energy_meV": [360, 196, 0, -265, -575], "mean_distance_from_F_to_its_2_nearest_Hf_Å": [2.104, 2.112, 2.12, 2.13, 2.14], "mean_distance_from_P_to_its_1_nearest_O_Å": [1.646, 1.651, 1.654, 1.658, 1.662]}, "(+2/0)_above_the_valence_band_eV": [3.805, 3.826, 3.853, 3.876, 3.898], "(0/-4)_above_the_valence_band_eV": [6.345, 6.299, 6.247, 6.179, 6.102]}, "uniaxial_stress_along_[1 0 0]_unless_another_is_named": {"strain_%": [-1.0, 0.0, 1.0], "stress_GPa": [-4.05, 0.0, 3.74], "volume_change_per_unit_strain": 0.66, "band_gap_eV": [7.277, 7.238, 7.197], "charge_+2": {"direction": ["[0 1 0]", null, "[1 0 0]"], "change_in_formation_energy_meV": [-11, 0, -52], "the_same_at_the_conduction_band_meV": [66, 0, -135], "mean_distance_from_P_to_its_3_nearest_O_Å": [1.496, 1.497, 1.498], "mean_distance_from_F_to_its_1_nearest_P_Å": [1.598, 1.602, 1.599]}, "charge_0": {"direction": ["[1 0 0]", null, "[0 1 0]"], "change_in_formation_energy_meV": [-19, 0, -15], "mean_distance_from_P_to_its_3_nearest_O_Å": [1.576, 1.577, 1.579], "mean_distance_from_F_to_its_2_nearest_Hf_Å": [2.137, 2.133, 2.142]}, "charge_-4": {"direction": ["[0 1 0]", null, "[1 0 0]"], "change_in_formation_energy_meV": [56, 0, -160], "mean_distance_from_F_to_its_2_nearest_Hf_Å": [2.112, 2.12, 2.12], "mean_distance_from_P_to_its_1_nearest_O_Å": [1.653, 1.654, 1.657]}, "(+2/0)_above_the_valence_band_eV": [3.849, 3.853, 3.872], "(0/-4)_above_the_valence_band_eV": [6.266, 6.247, 6.211]}}, "run_times": ["HSE06 relaxation and search for lower states of the perfect supercell, in the DFT code (180 atoms): 38 s on one H200.", "HSE06 relaxation and search for lower states, in the DFT code, 3 runs (180 atoms): 43 to 49 s each on one H100.", "HSE06 relaxations and searches for lower states under strain of the perfect supercell, in the DFT code, 4 runs (180 atoms): 69 to 143 s each on one H200.", "HSE06 relaxations and searches for lower states under strain, in the DFT code, 3 runs (180 atoms): 284 to 326 s each on one H100.", "DD-r²SCAN relaxation and search for lower states of the perfect supercell, in the DFT code (180 atoms): 55 s on one H200.", "DD-r²SCAN relaxation and search for lower states, in the DFT code, 3 runs (180 atoms): 65 to 68 s each on one H100.", "r²SCAN relaxation and search for lower states of the perfect supercell, in the DFT code (180 atoms): 201 s on 16 vCPUs (AMD EPYC).", "r²SCAN relaxation and search for lower states, in the DFT code, 3 runs (180 atoms): 252 to 678 s each on 16 vCPUs (AMD EPYC 9755, Intel Xeon).", "r²SCAN relaxation and search for lower states of the perfect supercell, in the DFT code (360 atoms): 576 s on 32 vCPUs (AMD EPYC).", "r²SCAN relaxation and search for lower states, in the DFT code, 3 runs (360 atoms): 395 to 741 s each on 32 vCPUs (AMD EPYC, AMD EPYC 9755)."]}